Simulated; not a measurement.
{"series": "Pairs of an interstitial H with a defect on a site of Zr in zircon-type ZrSiO4, at the charge -2", "what_changes": "the partner", "about": "These values are gathered from the members' own records, and the series may have further members that aren't given here. A pair of members is compared in the methods that have both. The methods disagree on it if two put it in opposite orders, each by more than any stated margin, and it's otherwise too close to tell if one is within that margin. Signs are counted likewise. A percentage is null where the mean size is within the margin. Agreement between methods doesn't show that they're right.", "quantities": [{"quantity": "the relaxation volume with the Fermi level tied to the valence band's edge, in Å³", "methods_and_checks": ["Plane-wave PAW DFT, from supercells' stresses, with each method on its own lattice. Against measurements, and as a share of their mean size, HSE06 missed the volumes of 12 dopants in Si, Ge, GaAs and diamond by 20% on average, the pressure shifts of 16 levels in Si, Ge, GaAs and InP by 19%, and the traceless dipoles of 6 defects in Si and diamond by 26%, with every clear sign right. Most of those levels' shifts are largely the band's own. No other host was checked, and so no oxide or nitride."], "members": [{"member": "La on a site of Zr", "note": "In the search this pair lay above its separated parts at every Fermi level, so it isn't bound, and would last only while they can't move.", "HSE06": 20.7, "DD-r²SCAN": 20.3, "r²SCAN": 20.6, "HSEsol": 19.7}, {"member": "Y on a site of Zr", "note": "In the search this pair lay above its separated parts at every Fermi level, so it isn't bound, and would last only while they can't move.", "HSE06": 11.8, "DD-r²SCAN": 11.4, "r²SCAN": 11.6}], "agreement": {"margin": 0.7, "all methods": {"on_each_member's_sign": {"agree": 2, "disagree": 0}, "on_each_pair's_order": {"agree": 1, "disagree": 0}}, "DD-r²SCAN against HSE06": {"on_each_member's_sign": {"agree": 2, "disagree": 0}, "on_each_pair's_order": {"agree": 1, "disagree": 0}, "mean_difference": -0.4, "mean_absolute_difference_as_percent_of_the_mean_size": 2.5, "mean_absolute_difference_in_changes_between_members_as_percent_of_their_mean_size": 0.0}, "r²SCAN against HSE06": {"on_each_member's_sign": {"agree": 2, "disagree": 0}, "on_each_pair's_order": {"agree": 1, "disagree": 0}, "mean_difference": -0.15, "mean_absolute_difference_as_percent_of_the_mean_size": 0.9, "mean_absolute_difference_in_changes_between_members_as_percent_of_their_mean_size": 1.1}}}]}